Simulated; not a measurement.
{"property": "local vibrational modes of a defect", "host": "zinc-blende GaAs", "formula": "GaAs", "defect": "Li on a site of Ga", "symbol": "Li_Ga", "charge": "-2", "space_group_of_the_host": "F-43m", "series": ["Local modes of an atom on a site of Ga in zinc-blende GaAs", "Local modes of Li_Ga in zinc-blende GaAs, by charge", "Local modes of Li_Ga(-2) across hosts"], "method": "Every value is calculated by DFT, and not measured, in the plane-wave PAW program VASP 6.6.1, and is in the meta-GGA r²SCAN unless it's under another method's name. The cell has 64 sites, on the lattice of r²SCAN in our DFT code, with a shifted 2×2×2 k-mesh, a cutoff of 500 eV and the PAW files As_GW, Ga_d_GW and Li_sv_GW. Its charge has a uniform background, and its forces no correction for that. Each run began with a rough one in PBEsol, from neutral atoms, whose mismatch in charge can set off a BRMIX warning there. The form and spin that it starts from were the lowest at this charge in HSE06, in a search of many sites, shapes and spins in our DFT code, in which this charge is stable for some Fermi levels. That leaves out states whose carrier spreads into the host's bands. Such a search misses a lower form in about 4% of cases. r²SCAN relaxed that start, and moved the light atom (Li#1) by ±0.02 Å along three axes. The other force constants began as the perfect supercell's in r²SCAN, with guessed springs for new bonds. Those that a local mode needs were then calculated, by further moves along it, until at least 95% of it lay along calculated moves. That analysis is by our own code. To compare methods, r²SCAN, the screened hybrid HSE06 and the GGAs PBEsol and RPBE were each set to relax the defect in a cell of 64 sites with one k-point, and to move it there along the highest of those modes, up to three (only the highest of a degenerate set), allowing for a small change in their shape. All keep that one lattice. Each method's own would change its values. There is no dispersion term, spin–orbit coupling, temperature or zero-point expansion of the lattice.", "lab_check": "For modes of heavier atoms, r²SCAN passed a check against 45 measured lines in semiconductors, with none in an oxide. It found no mode for one. Its harmonic values of the rest were 2.0% off on average and 9% at worst, and its changes between defects in one host were 8% off, with the right sign in 269 of the 270 that were over 3%. HSE06 was about 2% off, and PBEsol and RPBE 3 to 4% too low. Over both H and heavier atoms, 45 isotope shifts were 4.6% off. Most of the measured lines were read in abstracts, reviews and tables, and no mode in a gap of the host's bands was among them.", "known_error": "No larger cell was tried in this host. In silicon, a cell of this size with this k-mesh mostly gave wavenumbers up to 3% lower than one of 216 sites, and another structure for H beside Pt or Ag. Harder PAW files at 950 eV changed 115 defects' modes by 0.5% on average and 7% at most. Moving every atom changed three defects' by at most 0.2%. A mode near a band's edge can count as local in one cell and not in another, and one can be missed if it's weakly localised, above all in a gap, or if it lies mostly on a displaced neighbour. Under 1,000 cm⁻¹ HSE06's values, which come from its forces, are now and then rough. ", "definitions": "A local mode here lies outside the perfect crystal's phonon bands (over 1% above their top, or in a gap and 2.5% clear of them), and has at least 30% of its kinetic energy on the light atoms and their neighbours. The defect's other atoms may have modes of their own, which are given apart, and only where they were calculated and lie over 2% above the bands. The point group is that of the atoms within about 3 Å of the defect, to 0.05 Å. Modes that it makes degenerate are given as one, at their mean, since the cell's shape and its k-points can split them, and can lower the point group too. Wavenumbers are harmonic unless they're called anharmonic, and are for each element's commonest isotope. Whether a mode shows in infrared absorption or Raman scattering isn't calculated. A light atom's force constants and own wavenumbers are with every other atom held, along its three principal axes, and aren't lines of a spectrum. Its quartiles are those of the wavenumbers among which its kinetic energy along that axis is shared once all atoms move. Inside the host's bands these are rough, since they rest mostly on the perfect crystal's force constants, and are no sharp lines. A small v is a vacancy.", "structure_in_r²SCAN": {"shape": "One Li lies on a 4-fold site of Ga, with 4 As at 2.41 Å.", "point_group": "Td", "atoms_Å": {"Li#1": "0.000 0.000 0.000", "As#2": "1.393 -1.393 -1.393", "As#3": "-1.393 1.393 -1.393", "As#4": "1.394 1.394 1.393", "As#5": "-1.393 -1.394 1.393"}, "largest_force_left_eV/Å": 0.01}, "electrons_in_r²SCAN": {"net_spin_μB": 0, "least_gap_within_one_spin_at_the_k_point_eV": 1.61, "energies_of_other_net_spins_above_it_unrelaxed_with_64_sites_and_one_k_point_eV": {"2 μB": 1.56}}, "top_of_the_host's_phonon_bands_in_r²SCAN": "285 cm⁻¹, from the force constants of a perfect cell of 216 sites. Those lack the long-range field of the longest longitudinal optical waves, which may lie higher, or in a gap. Without that field a gap among the optical bands can also close, and a mode in it then isn't listed.", "local_modes": [{"r²SCAN_wavenumber_cm⁻¹": 450, "degeneracy": 3, "split_in_this_cell_into_cm⁻¹": [451, 450, 450], "lies": "58% above the host's phonon bands", "shares_of_its_kinetic_energy": {"Li#1": 0.93}, "isotopes_in_r²SCAN": [{"change": "⁶Li in place of ⁷Li at Li#1", "wavenumber_cm⁻¹": 484, "shift_cm⁻¹": 33.6}], "by_method_with_64_sites_and_one_k_point_cm⁻¹": {"r²SCAN": 451, "HSE06": 455, "PBEsol": 449, "RPBE": 472}, "methods'_range_as_%_of_their_mean": 5.1}], "light_atoms_in_r²SCAN": [{"atom": "Li#1", "neighbours_Å": {"As#3": 2.413, "As#5": 2.413, "As#4": 2.413, "As#2": 2.413}, "principal_axes": [{"axis": "-0.28 -0.81 0.51", "force_constant_eV/Å²": 4.91, "own_wavenumber_cm⁻¹": 436, "quartiles_cm⁻¹": [450, 450, 450]}, {"axis": "-0.93 0.10 -0.34", "force_constant_eV/Å²": 4.9, "own_wavenumber_cm⁻¹": 436, "quartiles_cm⁻¹": [450, 450, 450]}, {"axis": "-0.23 0.58 0.79", "force_constant_eV/Å²": 4.9, "own_wavenumber_cm⁻¹": 436, "quartiles_cm⁻¹": [450, 450, 450]}]}], "bonds_by_method_with_64_sites_and_one_k_point_Å": {"mean from Li#1 to As#3, As#5, As#4 and As#2": {"r²SCAN": 2.413, "HSE06": 2.408, "PBEsol": 2.399, "RPBE": 2.374}}, "host_crystal": {"primitive_cell_Å": ["2.8340 -2.8341 0.0000", "-2.8340 0.0000 -2.8340", "2.8340 2.8341 0.0000"], "supercell_matrices": {"64 sites": [[2, 4, 2], [2, 0, 2], [2, 0, -2]]}}, "run_times": ["r²SCAN relaxation, force constants and local modes, in VASP, in the small cell, on a 2×2×2 k-mesh (64 atoms): 3,645 s on 32 vCPUs (AMD EPYC).", "r²SCAN relaxation and displacements, in VASP, in the small cell (64 atoms): 740 s on 16 vCPUs (AMD EPYC).", "HSE06 relaxation and displacements, in VASP, in the small cell (64 atoms): 2,631 s on 32 vCPUs (AMD EPYC).", "PBEsol relaxation and displacements, in VASP, in the small cell (64 atoms): 357 s on 16 vCPUs (AMD EPYC).", "RPBE relaxation and displacements, in VASP, in the small cell (64 atoms): 616 s on 16 vCPUs (Intel Xeon).", "r²SCAN single point at another spin, in VASP, in the small cell (64 atoms): 143 s on 32 vCPUs (AMD EPYC)."]}